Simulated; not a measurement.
{"series": "Selective deposition: RuCp₂ [bis(cyclopentadienyl)ruthenium] on a layer of hexyne [3-hexyne] on each surface", "what_changes": "the surface", "about": "These values are gathered from the members' own records, and the series may have further members that aren't given here. A pair of members is compared in the methods that have both. The methods disagree on it if two put it in opposite orders, each by more than any stated margin, and it's otherwise too close to tell if one is within that margin. Signs are counted likewise. A percentage is null where the mean size is within the margin. Agreement between methods doesn't show that they're right.", "quantities": [{"quantity": "the whole precursor's adsorption energy on the full layer, in eV", "methods_and_checks": ["Plane-wave PAW DFT on slabs in the DFT code. Learned potentials proposed the structures, r²SCAN+rVV10 converged them, and any other method is a single point on those. Energies have no zero-point terms. Each member has the fastest of its searched reactions, by transition-state theory at 250 °C and 10 Pa, so the sort can change along the series. A product can fall back until its by-product leaves, or until a further step uses it up, which is assumed to take a second. An H atom that splits off an arriving molecule on a metal is assumed not to return. The layer is one packing in a small periodic cell, on an ideal slab, and a missing molecule repeats in every cell. A real layer has a range of gaps, and boundaries and dirt, and can spread aside to make room. A co-reactant can also change it, as by hydrolysing a silane's remaining ligands. So these numbers don't say whether a real film grows. No barrier in a layer has been checked against a measurement. Forty cases on layers were searched again, from another seed and with twice the effort. In r²SCAN+rVV10, 76 bound states moved by 0.06 eV on average (5% of the binding), and three were lower by 0.2 to 0.9 eV. 126 reactions' tops moved by 0.15 eV (13% of their mean distance from the gas's level): 12 were lower by 0.2 to 1.3 eV, and 14 higher by 0.2 to 1.0. So the fastest rate at 250 °C moved over a hundredfold on 17 of 75 faces. Both searches share their potentials and their rules for sites, and can miss the same path. These are calculated steps on ideal slabs, and no forecast of whether or where a film grows, even where the methods agree. A rule that we built on such steps called 22 of 50 published cases of selective deposition rightly (44%), where always saying “no selectivity” gets 25."], "members": [{"member": "bare Cu(111)", "r²SCAN+rVV10": -0.6, "rev-vdW-DF2": -0.51, "optB88-vdW": -0.7}, {"member": "bare Ru(0001)", "r²SCAN+rVV10": -0.68, "rev-vdW-DF2": -0.57, "optB88-vdW": -0.79}, {"member": "bare TiN(100)", "r²SCAN+rVV10": -0.67, "rev-vdW-DF2": -0.55, "optB88-vdW": -0.78}], "agreement": {"margin": 0.1, "all methods": {"on_each_member's_sign": {"agree": 3, "disagree": 0}, "on_each_pair's_order": {"agree": 0, "disagree": 0, "too_close_to_tell": 3}}, "rev-vdW-DF2 against r²SCAN+rVV10": {"on_each_member's_sign": {"agree": 3, "disagree": 0}, "on_each_pair's_order": {"agree": 0, "disagree": 0, "too_close_to_tell": 3}, "mean_difference": 0.107, "mean_absolute_difference_as_percent_of_the_mean_size": 16.4, "mean_absolute_difference_in_changes_between_members_as_percent_of_their_mean_size": null}, "optB88-vdW against r²SCAN+rVV10": {"on_each_member's_sign": {"agree": 3, "disagree": 0}, "on_each_pair's_order": {"agree": 0, "disagree": 0, "too_close_to_tell": 3}, "mean_difference": -0.107, "mean_absolute_difference_as_percent_of_the_mean_size": 16.4, "mean_absolute_difference_in_changes_between_members_as_percent_of_their_mean_size": null}}}, {"quantity": "the energy of the fastest reaction's top on the full layer, from the reactants, in eV", "methods_and_checks": ["Plane-wave PAW DFT on slabs in the DFT code. Learned potentials proposed the structures, r²SCAN+rVV10 converged them, and any other method is a single point on those. Energies have no zero-point terms. Each member has the fastest of its searched reactions, by transition-state theory at 250 °C and 10 Pa, so the sort can change along the series. A product can fall back until its by-product leaves, or until a further step uses it up, which is assumed to take a second. An H atom that splits off an arriving molecule on a metal is assumed not to return. The layer is one packing in a small periodic cell, on an ideal slab, and a missing molecule repeats in every cell. A real layer has a range of gaps, and boundaries and dirt, and can spread aside to make room. A co-reactant can also change it, as by hydrolysing a silane's remaining ligands. So these numbers don't say whether a real film grows. No barrier in a layer has been checked against a measurement. Forty cases on layers were searched again, from another seed and with twice the effort. In r²SCAN+rVV10, 76 bound states moved by 0.06 eV on average (5% of the binding), and three were lower by 0.2 to 0.9 eV. 126 reactions' tops moved by 0.15 eV (13% of their mean distance from the gas's level): 12 were lower by 0.2 to 1.3 eV, and 14 higher by 0.2 to 1.0. So the fastest rate at 250 °C moved over a hundredfold on 17 of 75 faces. Both searches share their potentials and their rules for sites, and can miss the same path. These are calculated steps on ideal slabs, and no forecast of whether or where a film grows, even where the methods agree. A rule that we built on such steps called 22 of 50 published cases of selective deposition rightly (44%), where always saying “no selectivity” gets 25."], "members": [{"member": "bare Cu(111)", "note": "RuCp₂ → C₁₀H₉Ru* + H*, by C–H scission. Somewhere on its path inhibitors have moved across the face, with no barrier calculated for that.", "r²SCAN+rVV10": 1.31, "rev-vdW-DF2": 1.59, "optB88-vdW": 1.44}, {"member": "bare Ru(0001)", "note": "RuCp₂ → C₁₀H₉Ru* + H*, by C–H scission. Somewhere on its path inhibitors have moved across the face, with no barrier calculated for that.", "r²SCAN+rVV10": 2.18, "rev-vdW-DF2": 2.53, "optB88-vdW": 2.35}, {"member": "bare TiN(100)", "note": "RuCp₂ → C₁₀H₉Ru* + H*, by C–H scission, on the face's metal atoms.", "r²SCAN+rVV10": 2.23, "rev-vdW-DF2": 2.44, "optB88-vdW": 2.2}], "agreement": {"margin": 0.1, "all methods": {"on_each_member's_sign": {"agree": 3, "disagree": 0}, "on_each_pair's_order": {"agree": 2, "disagree": 0, "too_close_to_tell": 1}}, "rev-vdW-DF2 against r²SCAN+rVV10": {"on_each_member's_sign": {"agree": 3, "disagree": 0}, "on_each_pair's_order": {"agree": 2, "disagree": 0, "too_close_to_tell": 1}, "mean_difference": 0.28, "mean_absolute_difference_as_percent_of_the_mean_size": 14.7, "mean_absolute_difference_in_changes_between_members_as_percent_of_their_mean_size": 15.2}, "optB88-vdW against r²SCAN+rVV10": {"on_each_member's_sign": {"agree": 3, "disagree": 0}, "on_each_pair's_order": {"agree": 2, "disagree": 0, "too_close_to_tell": 1}, "mean_difference": 0.09, "mean_absolute_difference_as_percent_of_the_mean_size": 5.8, "mean_absolute_difference_in_changes_between_members_as_percent_of_their_mean_size": 21.7}}}, {"quantity": "the whole precursor's adsorption energy on the layer with one molecule missing, in eV", "methods_and_checks": ["Plane-wave PAW DFT on slabs in the DFT code. Learned potentials proposed the structures, r²SCAN+rVV10 converged them, and any other method is a single point on those. Energies have no zero-point terms. Each member has the fastest of its searched reactions, by transition-state theory at 250 °C and 10 Pa, so the sort can change along the series. A product can fall back until its by-product leaves, or until a further step uses it up, which is assumed to take a second. An H atom that splits off an arriving molecule on a metal is assumed not to return. The layer is one packing in a small periodic cell, on an ideal slab, and a missing molecule repeats in every cell. A real layer has a range of gaps, and boundaries and dirt, and can spread aside to make room. A co-reactant can also change it, as by hydrolysing a silane's remaining ligands. So these numbers don't say whether a real film grows. No barrier in a layer has been checked against a measurement. Forty cases on layers were searched again, from another seed and with twice the effort. In r²SCAN+rVV10, 76 bound states moved by 0.06 eV on average (5% of the binding), and three were lower by 0.2 to 0.9 eV. 126 reactions' tops moved by 0.15 eV (13% of their mean distance from the gas's level): 12 were lower by 0.2 to 1.3 eV, and 14 higher by 0.2 to 1.0. So the fastest rate at 250 °C moved over a hundredfold on 17 of 75 faces. Both searches share their potentials and their rules for sites, and can miss the same path. These are calculated steps on ideal slabs, and no forecast of whether or where a film grows, even where the methods agree. A rule that we built on such steps called 22 of 50 published cases of selective deposition rightly (44%), where always saying “no selectivity” gets 25."], "members": [{"member": "bare Cu(111)", "r²SCAN+rVV10": -0.9, "rev-vdW-DF2": -0.74, "optB88-vdW": -0.99}, {"member": "bare Ru(0001)", "r²SCAN+rVV10": -0.59, "rev-vdW-DF2": -0.46, "optB88-vdW": -0.66}, {"member": "bare TiN(100)", "r²SCAN+rVV10": -0.93, "rev-vdW-DF2": -0.77, "optB88-vdW": -1.04}], "agreement": {"margin": 0.1, "all methods": {"on_each_member's_sign": {"agree": 3, "disagree": 0}, "on_each_pair's_order": {"agree": 2, "disagree": 0, "too_close_to_tell": 1}}, "rev-vdW-DF2 against r²SCAN+rVV10": {"on_each_member's_sign": {"agree": 3, "disagree": 0}, "on_each_pair's_order": {"agree": 2, "disagree": 0, "too_close_to_tell": 1}, "mean_difference": 0.15, "mean_absolute_difference_as_percent_of_the_mean_size": 18.6, "mean_absolute_difference_in_changes_between_members_as_percent_of_their_mean_size": 8.8}, "optB88-vdW against r²SCAN+rVV10": {"on_each_member's_sign": {"agree": 3, "disagree": 0}, "on_each_pair's_order": {"agree": 2, "disagree": 0, "too_close_to_tell": 1}, "mean_difference": -0.09, "mean_absolute_difference_as_percent_of_the_mean_size": 11.2, "mean_absolute_difference_in_changes_between_members_as_percent_of_their_mean_size": 11.8}}}, {"quantity": "the energy of the fastest reaction's top on the layer with one molecule missing, from the reactants, in eV", "methods_and_checks": ["Plane-wave PAW DFT on slabs in the DFT code. Learned potentials proposed the structures, r²SCAN+rVV10 converged them, and any other method is a single point on those. Energies have no zero-point terms. Each member has the fastest of its searched reactions, by transition-state theory at 250 °C and 10 Pa, so the sort can change along the series. A product can fall back until its by-product leaves, or until a further step uses it up, which is assumed to take a second. An H atom that splits off an arriving molecule on a metal is assumed not to return. The layer is one packing in a small periodic cell, on an ideal slab, and a missing molecule repeats in every cell. A real layer has a range of gaps, and boundaries and dirt, and can spread aside to make room. A co-reactant can also change it, as by hydrolysing a silane's remaining ligands. So these numbers don't say whether a real film grows. No barrier in a layer has been checked against a measurement. Forty cases on layers were searched again, from another seed and with twice the effort. In r²SCAN+rVV10, 76 bound states moved by 0.06 eV on average (5% of the binding), and three were lower by 0.2 to 0.9 eV. 126 reactions' tops moved by 0.15 eV (13% of their mean distance from the gas's level): 12 were lower by 0.2 to 1.3 eV, and 14 higher by 0.2 to 1.0. So the fastest rate at 250 °C moved over a hundredfold on 17 of 75 faces. Both searches share their potentials and their rules for sites, and can miss the same path. These are calculated steps on ideal slabs, and no forecast of whether or where a film grows, even where the methods agree. A rule that we built on such steps called 22 of 50 published cases of selective deposition rightly (44%), where always saying “no selectivity” gets 25."], "members": [{"member": "bare Cu(111)", "note": "RuCp₂ → C₁₀H₉Ru* + H*, by C–H scission. Somewhere on its path inhibitors have moved across the face, with no barrier calculated for that.", "r²SCAN+rVV10": 0.43, "rev-vdW-DF2": 0.7, "optB88-vdW": 0.55}, {"member": "bare Ru(0001)", "note": "RuCp₂ → C₁₀H₉Ru* + H*, by C–H scission.", "r²SCAN+rVV10": 0.6, "rev-vdW-DF2": 0.92, "optB88-vdW": 0.84}, {"member": "bare TiN(100)", "note": "RuCp₂ → C₁₀H₉Ru* + H*, by C–H scission, on the face's metal atoms.", "r²SCAN+rVV10": 0.78, "rev-vdW-DF2": 1.0, "optB88-vdW": 0.69}], "agreement": {"margin": 0.1, "all methods": {"on_each_member's_sign": {"agree": 3, "disagree": 0}, "on_each_pair's_order": {"agree": 2, "disagree": 1}}, "rev-vdW-DF2 against r²SCAN+rVV10": {"on_each_member's_sign": {"agree": 3, "disagree": 0}, "on_each_pair's_order": {"agree": 2, "disagree": 0, "too_close_to_tell": 1}, "mean_difference": 0.27, "mean_absolute_difference_as_percent_of_the_mean_size": 44.8, "mean_absolute_difference_in_changes_between_members_as_percent_of_their_mean_size": 28.6}, "optB88-vdW against r²SCAN+rVV10": {"on_each_member's_sign": {"agree": 3, "disagree": 0}, "on_each_pair's_order": {"agree": 2, "disagree": 1}, "mean_difference": 0.09, "mean_absolute_difference_as_percent_of_the_mean_size": 24.9, "mean_absolute_difference_in_changes_between_members_as_percent_of_their_mean_size": 94.3}}}]}